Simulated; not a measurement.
{"series": "Wet etching by F⁻ with NH₄⁺, with 3 further water molecules: A bond at a corner of a ten-atom cage cut from silicon and capped with H, as on a (111) face", "what_changes": "the centre's groups", "about": "These values are gathered from the members' own records, and the series may have further members that aren't given here. A pair of members is compared in the methods that have both. The methods disagree on it if two put it in opposite orders, each by more than any stated margin, and it's otherwise too close to tell if one is within that margin. Signs are counted likewise. A percentage is null where the mean size is within the margin. Agreement between methods doesn't show that they're right.", "quantities": [{"quantity": "the free-energy barrier at 25 °C, in kJ/mol, as the largest rise from the separate reactants, their complex or an intermediate", "methods_and_checks": ["Each cluster is a free molecule, whose name gives the bond that breaks after a dash, or as atoms 1 and 2 of its SMILES, and one step's rate isn't a film's etch rate. The functionals' values are def2-TZVPD single points by PySCF 2.15.1, in SMD water unless another continuum is named, on B3LYP-D4's structures, which a learned potential proposed, and with B3LYP-D4's vibrations. Any CCSD(T) is Psi4 1.11's DLPNO, with MP2's correction to the basis limit and ωB97M-V's solvation. The separate reactants are the cluster alone, and the etchant with its waters, each at 1 mol/L but for water, which is pure. Every method's barrier is along the path whose top is the lowest found by ωB97M-V, though it may start from a minimum beside that path, and every method's highest free energy is on that same path, which needn't be the lowest by the other methods. These calculations missed their check against measurements. ωB97M-V's barriers are 13 kJ/mol (17%) off on average for molecules in water, and order 49 of 53 clearly different pairs rightly, but its differences are about as far off as the measured ones are large. Against films' etch rates it's 27 kJ/mol (30%) off for Si, Ge and their compounds, and 44 (54%) too low for metals' oxides. It orders only 24 of 35 clear pairs of films rightly, and wrongly makes nitride faster than silica in dilute HF, and Ge slower than Si in H₂O₂.", "The etchant's parts start together, and the cost of bringing them together from a dilute bath is left out."], "members": [{"member": "Si(OH)–Si at a corner of a ten-atom cage cut from silicon and capped with H, as on a (111) face", "note": "Associative. Its zero leaves out the coming together of F⁻ and NH₄⁺ from a dilute bath, whose free energy is −6 kJ/mol by ωB97M-V at 1 mol/L, from three waters round each.", "ωB97M-V": 80.1, "PBE0-D3(BJ)": 78.8, "r²SCAN-D4": 75.2, "LC-ωPBE-D3(BJ)": 102.3, "ωB97M-V in C-PCM": 72.4}, {"member": "SiF–Si at a corner of a ten-atom cage cut from silicon and capped with H, as on a (111) face", "note": "Associative. Its zero leaves out the coming together of F⁻ and NH₄⁺ from a dilute bath, whose free energy is −6 kJ/mol by ωB97M-V at 1 mol/L, from three waters round each. Its record lists a doubt.", "ωB97M-V": 85.9, "PBE0-D3(BJ)": 103.5, "r²SCAN-D4": 94.8, "LC-ωPBE-D3(BJ)": 119.5, "ωB97M-V in C-PCM": 82.1}], "agreement": {"margin": 4.0, "all methods": {"on_each_member's_sign": {"agree": 2, "disagree": 0}, "on_each_pair's_order": {"agree": 1, "disagree": 0}}, "PBE0-D3(BJ) against ωB97M-V": {"on_each_member's_sign": {"agree": 2, "disagree": 0}, "on_each_pair's_order": {"agree": 1, "disagree": 0}, "mean_difference": 8.15, "mean_absolute_difference_as_percent_of_the_mean_size": 11.4, "mean_absolute_difference_in_changes_between_members_as_percent_of_their_mean_size": 325.9}, "r²SCAN-D4 against ωB97M-V": {"on_each_member's_sign": {"agree": 2, "disagree": 0}, "on_each_pair's_order": {"agree": 1, "disagree": 0}, "mean_difference": 2.0, "mean_absolute_difference_as_percent_of_the_mean_size": 8.3, "mean_absolute_difference_in_changes_between_members_as_percent_of_their_mean_size": 237.9}, "LC-ωPBE-D3(BJ) against ωB97M-V": {"on_each_member's_sign": {"agree": 2, "disagree": 0}, "on_each_pair's_order": {"agree": 1, "disagree": 0}, "mean_difference": 27.9, "mean_absolute_difference_as_percent_of_the_mean_size": 33.6, "mean_absolute_difference_in_changes_between_members_as_percent_of_their_mean_size": 196.6}, "ωB97M-V in C-PCM against ωB97M-V": {"on_each_member's_sign": {"agree": 2, "disagree": 0}, "on_each_pair's_order": {"agree": 1, "disagree": 0}, "mean_difference": -5.75, "mean_absolute_difference_as_percent_of_the_mean_size": 6.9, "mean_absolute_difference_in_changes_between_members_as_percent_of_their_mean_size": 67.2}}}, {"quantity": "the path's highest free energy above the separate reactants at 25 °C, in kJ/mol", "methods_and_checks": ["Each cluster is a free molecule, whose name gives the bond that breaks after a dash, or as atoms 1 and 2 of its SMILES, and one step's rate isn't a film's etch rate. The functionals' values are def2-TZVPD single points by PySCF 2.15.1, in SMD water unless another continuum is named, on B3LYP-D4's structures, which a learned potential proposed, and with B3LYP-D4's vibrations. Any CCSD(T) is Psi4 1.11's DLPNO, with MP2's correction to the basis limit and ωB97M-V's solvation. The separate reactants are the cluster alone, and the etchant with its waters, each at 1 mol/L but for water, which is pure. Every method's barrier is along the path whose top is the lowest found by ωB97M-V, though it may start from a minimum beside that path, and every method's highest free energy is on that same path, which needn't be the lowest by the other methods. These calculations missed their check against measurements. ωB97M-V's barriers are 13 kJ/mol (17%) off on average for molecules in water, and order 49 of 53 clearly different pairs rightly, but its differences are about as far off as the measured ones are large. Against films' etch rates it's 27 kJ/mol (30%) off for Si, Ge and their compounds, and 44 (54%) too low for metals' oxides. It orders only 24 of 35 clear pairs of films rightly, and wrongly makes nitride faster than silica in dilute HF, and Ge slower than Si in H₂O₂.", "The etchant's parts start together, and the cost of bringing them together from a dilute bath is left out."], "members": [{"member": "Si(OH)–Si at a corner of a ten-atom cage cut from silicon and capped with H, as on a (111) face", "ωB97M-V": 80.1, "PBE0-D3(BJ)": 78.8, "r²SCAN-D4": 75.2, "LC-ωPBE-D3(BJ)": 102.3, "ωB97M-V in C-PCM": 72.4}, {"member": "SiF–Si at a corner of a ten-atom cage cut from silicon and capped with H, as on a (111) face", "ωB97M-V": 85.9, "PBE0-D3(BJ)": 103.5, "r²SCAN-D4": 94.8, "LC-ωPBE-D3(BJ)": 119.5, "ωB97M-V in C-PCM": 82.1}], "agreement": {"margin": 4.0, "all methods": {"on_each_member's_sign": {"agree": 2, "disagree": 0}, "on_each_pair's_order": {"agree": 1, "disagree": 0}}, "PBE0-D3(BJ) against ωB97M-V": {"on_each_member's_sign": {"agree": 2, "disagree": 0}, "on_each_pair's_order": {"agree": 1, "disagree": 0}, "mean_difference": 8.15, "mean_absolute_difference_as_percent_of_the_mean_size": 11.4, "mean_absolute_difference_in_changes_between_members_as_percent_of_their_mean_size": 325.9}, "r²SCAN-D4 against ωB97M-V": {"on_each_member's_sign": {"agree": 2, "disagree": 0}, "on_each_pair's_order": {"agree": 1, "disagree": 0}, "mean_difference": 2.0, "mean_absolute_difference_as_percent_of_the_mean_size": 8.3, "mean_absolute_difference_in_changes_between_members_as_percent_of_their_mean_size": 237.9}, "LC-ωPBE-D3(BJ) against ωB97M-V": {"on_each_member's_sign": {"agree": 2, "disagree": 0}, "on_each_pair's_order": {"agree": 1, "disagree": 0}, "mean_difference": 27.9, "mean_absolute_difference_as_percent_of_the_mean_size": 33.6, "mean_absolute_difference_in_changes_between_members_as_percent_of_their_mean_size": 196.6}, "ωB97M-V in C-PCM against ωB97M-V": {"on_each_member's_sign": {"agree": 2, "disagree": 0}, "on_each_pair's_order": {"agree": 1, "disagree": 0}, "mean_difference": -5.75, "mean_absolute_difference_as_percent_of_the_mean_size": 6.9, "mean_absolute_difference_in_changes_between_members_as_percent_of_their_mean_size": 67.2}}}]}